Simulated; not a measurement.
{"series": "Diffusion of H as an interstitial, at charge +1, along grain boundaries of Si (diamond)", "what_changes": "the boundary", "about": "These values are gathered from the members' own records, and the series may have further members that aren't given here. A pair of members is compared in the methods that have both. The methods disagree on it if two put it in opposite orders, each by more than any stated margin, and it's otherwise too close to tell if one is within that margin. Signs are counted likewise. A percentage is null where the mean size is within the margin. Agreement between methods doesn't show that they're right.", "quantities": [{"quantity": "migration barrier in the easiest direction, in eV", "methods_and_checks": ["r²SCAN forms and saddles in the DFT code, from a learned potential's search, with the other methods as single points on those structures, scaled to their own lattices. They're at 0 K, with one defect in a small periodic cell. Each migration barrier counts from the lowest state in its own cell, so a boundary that binds the mover can have a higher one than the crystal and still carry more. A migration barrier leaves out the cost of forming the defect. A charged cell has no correction for its images. DD-PBE0 is a dielectric-dependent hybrid, whose share of exact exchange, 0.085, is one over r²SCAN's electronic permittivity of the host. Too few measurements could be compared to pass or fail our migration barriers in semiconductors. The mean error of r²SCAN was 1.39 eV for 5 activation energies of guests in polycrystalline Si, two of them of one guest (51% of their size, with 4 of ours too low). A dopant's measured one includes the cost of forming the defect that carries it, which a migration barrier doesn't. Counted instead from the dopant on its site, as we did only afterwards, As's two values are 30 and 33% too low."], "members": [{"member": "Σ3 (111)[1-10] symmetric tilt boundary", "r²SCAN": 0.51, "HSE06": 0.53, "DD-PBE0": 0.49, "PBEsol": 0.34}, {"member": "Σ9 (221)[1-10] symmetric tilt boundary", "r²SCAN": 0.69, "HSE06": 0.72, "DD-PBE0": 0.66, "PBEsol": 0.54}, {"member": "Σ19 (331)[1-10] symmetric tilt boundary", "r²SCAN": 0.71, "HSE06": 0.75, "DD-PBE0": 0.68, "PBEsol": 0.55}, {"member": "Σ5 (310)[001] symmetric tilt boundary", "r²SCAN": 0.78, "HSE06": 0.79, "DD-PBE0": 0.73, "PBEsol": 0.57}, {"member": "Σ5 (210)[001] symmetric tilt boundary", "r²SCAN": 0.66, "HSE06": 0.67, "DD-PBE0": 0.62, "PBEsol": 0.47}, {"member": "Σ3 (112)[1-10] symmetric tilt boundary", "r²SCAN": 0.83, "HSE06": 0.8, "DD-PBE0": 0.76, "PBEsol": 0.62}, {"member": "Σ11 (332)[1-10] symmetric tilt boundary", "r²SCAN": 0.76, "HSE06": 0.76, "DD-PBE0": 0.72, "PBEsol": 0.54}, {"member": "Σ11 (113)[1-10] symmetric tilt boundary", "r²SCAN": 0.91, "HSE06": 0.88, "DD-PBE0": 0.83, "PBEsol": 0.68}, {"member": "Σ13 (510)[001] symmetric tilt boundary", "r²SCAN": 0.9, "HSE06": 0.91, "DD-PBE0": 0.85, "PBEsol": 0.69}, {"member": "Σ7 (321)[-111] symmetric tilt boundary", "r²SCAN": 0.94, "HSE06": 0.98, "DD-PBE0": 0.9, "PBEsol": 0.75}, {"member": "Σ5 (001) twist boundary", "r²SCAN": 0.98, "HSE06": 1.0, "DD-PBE0": 0.92, "PBEsol": 0.76}], "agreement": {"margin": 0.05, "all methods": {"on_each_member's_sign": {"agree": 11, "disagree": 0}, "on_each_pair's_order": {"agree": 40, "disagree": 0, "too_close_to_tell": 15}}, "HSE06 against r²SCAN": {"on_each_member's_sign": {"agree": 11, "disagree": 0}, "on_each_pair's_order": {"agree": 41, "disagree": 0, "too_close_to_tell": 14}, "mean_difference": 0.0109, "mean_absolute_difference_as_percent_of_the_mean_size": 2.8, "mean_absolute_difference_in_changes_between_members_as_percent_of_their_mean_size": 16.4}, "DD-PBE0 against r²SCAN": {"on_each_member's_sign": {"agree": 11, "disagree": 0}, "on_each_pair's_order": {"agree": 43, "disagree": 0, "too_close_to_tell": 12}, "mean_difference": -0.0464, "mean_absolute_difference_as_percent_of_the_mean_size": 5.9, "mean_absolute_difference_in_changes_between_members_as_percent_of_their_mean_size": 12.7}, "PBEsol against r²SCAN": {"on_each_member's_sign": {"agree": 11, "disagree": 0}, "on_each_pair's_order": {"agree": 42, "disagree": 0, "too_close_to_tell": 13}, "mean_difference": -0.196, "mean_absolute_difference_as_percent_of_the_mean_size": 24.9, "mean_absolute_difference_in_changes_between_members_as_percent_of_their_mean_size": 18.6}}}, {"quantity": "migration barrier in the easiest direction less the perfect crystal's, in eV", "methods_and_checks": ["r²SCAN forms and saddles in the DFT code, from a learned potential's search, with the other methods as single points on those structures, scaled to their own lattices. They're at 0 K, with one defect in a small periodic cell. Each migration barrier counts from the lowest state in its own cell, so a boundary that binds the mover can have a higher one than the crystal and still carry more. A migration barrier leaves out the cost of forming the defect. A charged cell has no correction for its images. DD-PBE0 is a dielectric-dependent hybrid, whose share of exact exchange, 0.085, is one over r²SCAN's electronic permittivity of the host. Too few measurements could be compared to pass or fail our migration barriers in semiconductors. The mean error of r²SCAN was 1.39 eV for 5 activation energies of guests in polycrystalline Si, two of them of one guest (51% of their size, with 4 of ours too low). A dopant's measured one includes the cost of forming the defect that carries it, which a migration barrier doesn't. Counted instead from the dopant on its site, as we did only afterwards, As's two values are 30 and 33% too low."], "members": [{"member": "Σ3 (111)[1-10] symmetric tilt boundary", "r²SCAN": 0.03, "HSE06": 0.03, "DD-PBE0": 0.03, "PBEsol": 0.03}, {"member": "Σ9 (221)[1-10] symmetric tilt boundary", "r²SCAN": 0.21, "HSE06": 0.22, "DD-PBE0": 0.2, "PBEsol": 0.22}, {"member": "Σ19 (331)[1-10] symmetric tilt boundary", "r²SCAN": 0.23, "HSE06": 0.25, "DD-PBE0": 0.23, "PBEsol": 0.24}, {"member": "Σ5 (310)[001] symmetric tilt boundary", "r²SCAN": 0.3, "HSE06": 0.29, "DD-PBE0": 0.27, "PBEsol": 0.26}, {"member": "Σ5 (210)[001] symmetric tilt boundary", "r²SCAN": 0.18, "HSE06": 0.17, "DD-PBE0": 0.16, "PBEsol": 0.16}, {"member": "Σ3 (112)[1-10] symmetric tilt boundary", "r²SCAN": 0.35, "HSE06": 0.3, "DD-PBE0": 0.3, "PBEsol": 0.3}, {"member": "Σ11 (332)[1-10] symmetric tilt boundary", "r²SCAN": 0.28, "HSE06": 0.26, "DD-PBE0": 0.26, "PBEsol": 0.23}, {"member": "Σ11 (113)[1-10] symmetric tilt boundary", "r²SCAN": 0.43, "HSE06": 0.38, "DD-PBE0": 0.37, "PBEsol": 0.37}, {"member": "Σ13 (510)[001] symmetric tilt boundary", "r²SCAN": 0.42, "HSE06": 0.41, "DD-PBE0": 0.39, "PBEsol": 0.38}, {"member": "Σ7 (321)[-111] symmetric tilt boundary", "r²SCAN": 0.46, "HSE06": 0.48, "DD-PBE0": 0.44, "PBEsol": 0.44}, {"member": "Σ5 (001) twist boundary", "r²SCAN": 0.5, "HSE06": 0.5, "DD-PBE0": 0.46, "PBEsol": 0.45}], "agreement": {"margin": 0.05, "all methods": {"on_each_member's_sign": {"agree": 10, "disagree": 0, "too_close_to_tell": 1}, "on_each_pair's_order": {"agree": 40, "disagree": 0, "too_close_to_tell": 15}}, "HSE06 against r²SCAN": {"on_each_member's_sign": {"agree": 10, "disagree": 0, "too_close_to_tell": 1}, "on_each_pair's_order": {"agree": 41, "disagree": 0, "too_close_to_tell": 14}, "mean_difference": -0.00909, "mean_absolute_difference_as_percent_of_the_mean_size": 5.9, "mean_absolute_difference_in_changes_between_members_as_percent_of_their_mean_size": 16.4}, "DD-PBE0 against r²SCAN": {"on_each_member's_sign": {"agree": 10, "disagree": 0, "too_close_to_tell": 1}, "on_each_pair's_order": {"agree": 43, "disagree": 0, "too_close_to_tell": 12}, "mean_difference": -0.0255, "mean_absolute_difference_as_percent_of_the_mean_size": 8.3, "mean_absolute_difference_in_changes_between_members_as_percent_of_their_mean_size": 13.5}, "PBEsol against r²SCAN": {"on_each_member's_sign": {"agree": 10, "disagree": 0, "too_close_to_tell": 1}, "on_each_pair's_order": {"agree": 42, "disagree": 0, "too_close_to_tell": 13}, "mean_difference": -0.0282, "mean_absolute_difference_as_percent_of_the_mean_size": 10.3, "mean_absolute_difference_in_changes_between_members_as_percent_of_their_mean_size": 17.9}}}]}